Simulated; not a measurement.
{"formula": "Fr2RbZnF6", "space_group": "Fm-3m", "property": "band gap", "method": {"name": "HSE06, without phonons or spin–orbit coupling", "program": "The DFT code, with its own PAW data", "known_error": "We have no test on such magnets, and in our tests on 44 magnetic insulators of 3d metals HSE06 missed the measured gap by 0.7 eV on average."}, "notes": ["HSE06 with spin–orbit coupling isn't set up here for magnets.", "Spin–orbit coupling, which is left out, may change this gap.", "The remaining notes are on the crystal's structure and ground state.", "Nearly all the compounds of Fr from which the hull is built are copies of like elements' compounds, so a missing competing phase is likelier than usual.", "Without a U, r²SCAN can turn an insulating oxide or halide with moments into a metal.", "r²SCAN can give a metal moments that are too large, or that the real one lacks, and can choose the wrong order."], "caution": "The crystal's structure or ground state is in some doubt; see the notes after the results.", "values": {"band_gap_eV": 0.85, "gap_type": null, "least_direct_gap_eV": null, "band_gap_with_spin_orbit_eV": null, "sizes_of_the_largest_moments_within_atomic_spheres_μB": {"Zn": 0.29, "F": 0.12}}, "structure": {"cell": {"a": 9.256}, "sites": [["Fr", "8c", 0.25, 0.25, 0.25], ["Rb", "4a", 0, 0, 0], ["Zn", "4b", 0.5, 0.5, 0.5], ["F", "24e", 0.2894, 0, 0]], "relaxed_in": "r²SCAN", "starting_structure": "a guess, made by putting other elements into another crystal's structure, with its cell estimated from like compounds, by learned potentials and a fit to DFT's volumes"}, "ground_state": {"method": "r²SCAN", "program": "dft", "energy_above_hull_meV_per_atom": 0, "band_gap_eV": 0.0, "band_gap_with_spin_orbit_eV": 0.0, "magnetic_order": "ferromagnetic", "kind_of_order_is_decided_in_this_method": false}, "notes_on_the_results": {"notes": ["By itself the majority spin has a gap of 8.18 eV, and the minority spin one of 0.85.", "The band edges were sought over the whole zone, but the least direct gap wasn't.", "HSE06's state is the lowest that the DFT code found in a search among other orbitals, spin states and valences, in the ground state's cell and magnetic order.", "It lies 23 meV per atom below the state that HSE06 reaches without a search, which has no gap.", "Its orbitals appear to be complex ones, which carry currents even without spin–orbit coupling, since the DFT code gave up the symmetry between k and −k for them.", "Exact exchange can favour those in a structure that is held symmetric, whereas a distortion might favour real orbitals, with another gap.", "The search can miss a lower state, and doesn't try orders of the charges or orbitals that need a larger cell.", "The gap is from a k-mesh of 64 points, and changes by under 1% on one of 216.", "The structure was relaxed as a metal's, since r²SCAN leaves it no gap.", "The remaining notes are on the crystal's structure and ground state.", "The magnetic order is undecided, since the lowest states are too close to rank with confidence.", "The Zn ions lie on a symmetry axis and, by a rough count from the net moment, may have their d level partly filled. Uniform strains that split it led to no clearly lower state, but no run started from a Jahn–Teller distortion that alternates from ion to ion. So r²SCAN could have missed a gap that needs such a distortion, or an order of the orbitals or charges."]}, "run_times": {"this_property": ["HSE06 single point (10 atoms, 4×4×4 k-mesh, spin-polarised): 36 s on 16 vCPUs (Intel Xeon).", "HSE06 search for a lower state of the electrons (10 atoms, 4×4×4 k-mesh, spin-polarised): 12 min on 16 vCPUs (Intel Xeon).", "HSE06 single point with a search for the band edges (10 atoms, 4×4×4 k-mesh, spin-polarised): 4.7 min on 16 vCPUs (Intel Xeon).", "HSE06 single point with a search for the band edges, on a denser k-mesh (10 atoms, 6×6×6 k-mesh, spin-polarised): 6.2 min on 16 vCPUs (Intel Xeon).", "Together these used 6.3 vCPU-hours."]}}